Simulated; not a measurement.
{"series": "Se adsorbed at steps", "what_changes": "the surface and its step", "about": "These values are gathered from the members' own records, and the series may have further members that aren't given here. A pair of members is compared in the methods that have both. The methods disagree on it if two put it in opposite orders, each by more than any stated margin, and it's otherwise too close to tell if one is within that margin. Signs are counted likewise. A percentage is null where the mean size is within the margin. Agreement between methods doesn't show that they're right.", "quantities": [{"quantity": "the binding to the step, in eV", "methods_and_checks": ["Single points in VASP on PBEsol's structures, each stretched to the method's own bulk lattice, at 0 K and with no reconstruction. The method missed our check of whether guests gather at steps: r²SCAN+rVV10 matched 27 of 29 observations on our usual k-mesh, but so does always guessing steps. The cell's size is the largest numerical error that we found. In PBEsol tests of guests on Cu, Mo and Ru, terraces about 1.5 times as wide moved the binding by 0.01 to 0.12 eV, which is 5 to 40% of those over 0.1 eV."], "members": [{"member": "the A step (close-packed, with a square microfacet) on Cu(111)", "r²SCAN+rVV10": 0.52, "PBEsol": 0.54, "RPBE": 0.37}, {"member": "the B step (close-packed, with a triangular microfacet) on Cu(111)", "r²SCAN+rVV10": 0.36, "PBEsol": 0.38}]}]}